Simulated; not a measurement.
{"series": "Adsorption of ZnEt2 on metals with adsorbed O", "what_changes": "the metal, with its usual cover of O", "about": "These values are gathered from the members' own records, and the series may have further members that aren't given here. A pair of members is compared in the methods that have both. The methods disagree on it if two put it in opposite orders, each by more than any stated margin, and it's otherwise too close to tell if one is within that margin. Signs are counted likewise. A percentage is null where the mean size is within the margin. Agreement between methods doesn't show that they're right.", "quantities": [{"quantity": "adsorption energy, in eV", "methods_and_checks": ["Plane-wave PAW DFT, with one adsorbate in a periodic slab's cell. A learned potential proposed the poses, r²SCAN+rVV10 relaxed the best, and the other functionals took its lowest structure, which they relaxed again on metals and left as it was elsewhere, so another form may be lower in them. Each value is for the lowest structure found in which the adsorbate stays whole, counted from the clean slab and the free adsorbate, and is negative for binding. A member that reacted in every start, or in effect in its lowest structure, is missing. Reactions weren't searched for and no barrier was calculated, so a member with no remark on a lower product may be only metastable too. Members can also differ in their cell, as each one's coverage shows, and unlike surfaces in their slab's thickness and in how fully they're ended."], "members": [{"member": "Mo(110), with half a layer of O in threefold hollows (2×1)", "note": "0.9 per nm²; Zn bonded to the surface's Mo at 2.71 Å; the search also met a lower product of a reaction, at -1.91 eV in r²SCAN+rVV10; its class is unchecked against measurements", "r²SCAN+rVV10": -1.31, "rev-vdW-DF2": -1.01, "vdW-DF2": -0.56}, {"member": "Ru(0001), with a quarter layer of O in hcp hollows (2×2)", "note": "0.6 per nm²; H bonded to the surface's Ru at 1.93 Å; the search also met a lower product of a reaction, at -2.17 eV in r²SCAN+rVV10; its class is unchecked against measurements", "r²SCAN+rVV10": -1.52, "rev-vdW-DF2": -1.17, "vdW-DF2": -0.81}, {"member": "W(110), with half a layer of O in threefold hollows (2×1)", "note": "0.9 per nm²; Zn bonded to the surface's W at 2.69 Å; the search also met a lower product of a reaction, at -2.14 eV in r²SCAN+rVV10; its class is unchecked against measurements", "r²SCAN+rVV10": -1.33, "rev-vdW-DF2": -1.0}, {"member": "Ir(111), with a quarter layer of O in fcc hollows (2×2)", "note": "1.0 per nm²; H bonded to the surface's Ir at 1.88 Å; the search also met a lower product of a reaction, at -2.78 eV in r²SCAN+rVV10; its class is unchecked against measurements", "r²SCAN+rVV10": -1.41, "rev-vdW-DF2": -1.06, "vdW-DF2": -0.74}, {"member": "Pt(111), with a quarter layer of O in fcc hollows (2×2)", "note": "0.9 per nm²; H bonded to the surface's Pt at 1.90 Å; the search also met a lower product of a reaction, at -3.29 eV in r²SCAN+rVV10; its class is unchecked against measurements", "r²SCAN+rVV10": -1.18, "rev-vdW-DF2": -0.9, "vdW-DF2": -0.71}], "agreement": {"margin": 0.05, "all methods": {"on_each_member's_sign": {"agree": 5, "disagree": 0}, "on_each_pair's_order": {"agree": 6, "disagree": 1, "too_close_to_tell": 3}}, "rev-vdW-DF2 against r²SCAN+rVV10": {"on_each_member's_sign": {"agree": 5, "disagree": 0}, "on_each_pair's_order": {"agree": 8, "disagree": 0, "too_close_to_tell": 2}, "mean_difference": 0.322, "mean_absolute_difference_as_percent_of_the_mean_size": 23.9, "mean_absolute_difference_in_changes_between_members_as_percent_of_their_mean_size": 24.4}, "vdW-DF2 against r²SCAN+rVV10": {"on_each_member's_sign": {"agree": 4, "disagree": 0}, "on_each_pair's_order": {"agree": 4, "disagree": 1, "too_close_to_tell": 1}, "mean_difference": 0.65, "mean_absolute_difference_as_percent_of_the_mean_size": 48.0, "mean_absolute_difference_in_changes_between_members_as_percent_of_their_mean_size": 78.6}}}]}